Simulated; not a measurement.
{"formula": "LaCuZnAs2", "space_group": "P3m1", "property": "elastic stiffness", "method": {"name": "r²SCAN, from the stresses under strains of about 1% with the atoms relaxed, at 0 K", "program": "dft", "known_error": "In our tests of r²SCAN on semiconductors and insulators without moments, the bulk modulus was typically 6% from the measured one (167 crystals), and the shear modulus 4%, mostly too high (57)."}, "notes": ["The constants are the independent ones, in Voigt's notation, with x along a and y in the plane of a and b.", "The first three moduli are a polycrystal's, as Hill's means of Reuss's and Voigt's bounds, and they give the sound speeds and the Debye temperature. The hydrostatic bulk modulus is a single crystal's, in the limit of zero pressure. The minimum conductivity is Cahill's estimate of what vibrations alone would carry in the same solid fully disordered, at high temperature, and isn't the crystal's.", "An elastically stable crystal can still have unstable vibrations."], "caution": "Some of these results are doubtful; see the notes after them.", "values": {"bulk_modulus_GPa": 80.0, "shear_modulus_GPa": 20.4, "young_modulus_GPa": 56.5, "poisson_ratio": 0.38, "elastically_stable": true, "elastic_constants_GPa": {"C11": 153, "C12": 40.5, "C13": 46.1, "C33": 148, "C44": 3.7, "C14": 6.6}, "density_g_per_cm3": 6.56, "hydrostatic_bulk_modulus_GPa": 80.0, "bulk_modulus_bounds_GPa": [80.0, 80.0], "shear_modulus_bounds_GPa": [6.6, 34.2], "universal_anisotropy_index": 21, "bulk_over_shear_modulus": 3.92, "young_moduli_along_x_y_z_GPa": [116, 116, 126], "linear_compressibilities_along_x_y_z_per_TPa": [4.18, 4.18, 4.14], "longitudinal_sound_speed_km_per_s": 4.04, "transverse_sound_speed_km_per_s": 1.76, "mean_sound_speed_km_per_s": 1.99, "debye_temperature_K": 215, "minimum_lattice_thermal_conductivity_W_per_m_K": 0.55}, "structure": {"cell": {"a": 4.194, "c": 6.946}, "sites": [["La", "1a", 0, 0, 0], ["Cu", "1b", "1/3", "2/3", 0.3428], ["Zn", "1c", "2/3", "1/3", 0.6093], ["As", "1b", "1/3", "2/3", 0.7192], ["As", "1c", "2/3", "1/3", 0.2527]], "relaxed_in": "r²SCAN", "starting_structure": "a guess, made by putting other elements into another crystal's structure, and relaxing or resizing it with learned potentials"}, "ground_state": {"method": "r²SCAN", "program": "dft", "energy_above_hull_meV_per_atom": 2, "magnetic_order": "none"}, "notes_on_the_results": {"notes": ["The crystal is so anisotropic that its polycrystal's shear modulus, and what follows from that, is only a rough guide.", "The remaining notes are on the crystal's structure and ground state.", "In r²SCAN, a gap as narrow as this crystal's is often half the real one, or less."]}, "run_times": {"this_property": ["r²SCAN relaxation in a fixed cell for the elastic constants, 5 runs (5 atoms, 2,560 k-points): from 48 s (3 steps) to 4.2 min (6 steps) on 16 vCPUs (AMD EPYC), summing to 15 min.", "r²SCAN single point for the elastic constants (5 atoms, 2,560 k-points): 42 s on 4 vCPUs (AMD EPYC).", "Together these used 4.1 vCPU-hours."]}}